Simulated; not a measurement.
{"material": "amorphous Si₅₇Sc₂₉Y₁₄ oxide", "family": "silicate, aluminate and oxynitride glasses", "design": {"Al": 0, "Mg": 0, "Sr": 0, "La": 0, "Y": 14, "Sc": 29, "Ta": 0, "Ti": 0, "nitrogen": 0}, "nominal_atomic_percent": {"Si": 20.47, "Sc": 10.41, "Y": 5.03, "O": 64.09}, "method": "One small cell of this glass, which a learned potential quenched from the melt. r²SCAN in the DFT code relaxed the atoms without spin, in a cell whose volume the potential had set, and HSE06 was run on the result. A gap lies between a cell's highest filled and lowest empty levels at Γ, so tail and defect states count. The formation energy is from the elements' crystals and O₂ and N₂ molecules, with no correction. The quench is many orders of magnitude faster than any real melt's, and the glass has no hydrogen or pores, so a deposited film may be denser or lighter. This composition may crystallise or unmix when it is really melted.", "check_against_measurements": "None of these values has been checked against measurements.", "atoms_in_the_cell": {"O": 50, "Sc": 8, "Si": 16, "Y": 4}, "shows_crystalline_order": false, "formation_energy_ev_per_atom": -3.248, "r2scan_gap_ev": 4.672, "hse06_gap_ev": 5.907, "relaxation": {"converged": true, "steps": 5, "energy_change_ev": -0.096, "largest_force_left_ev_per_angstrom": 0.035}, "structure_from_the_learned_potential": {"cubic_cell_side_angstrom": 10.177, "positions_angstrom": {"O": [[4.602, 4.463, 3.5], [9.123, 8.661, 1.633], [1.318, 0.946, 3.582], [1.903, 4.176, 5.037], [4.879, 7.433, 7.47], [2.039, 4.703, 2.073], [8.211, 0.437, 10.122], [7.055, 0.74, 4.683], [2.469, 9.417, 1.661], [1.693, 3.549, 7.758], [2.975, 4.65, 9.867], [0.302, 0.698, 1.261], [2.872, 1.67, 1.515], [7.094, 4.824, 3.46], [5.666, 0.049, 2.247], [5.032, 9.464, 9.29], [10.15, 1.386, 8.691], [9.277, 6.334, 3.236], [2.016, 6.989, 0.678], [5.632, 5.212, 1.107], [9.114, 8.713, 4.276], [8.166, 5.613, 0.186], [9.47, 4.224, 4.575], [4.155, 7.561, 2.134], [4.241, 4.194, 7.571], [8.197, 0.859, 2.493], [1.748, 7.33, 3.282], [2.617, 0.681, 6.524], [5.171, 1.273, 7.117], [4.997, 2.16, 0.025], [0.54, 6.344, 5.918], [7.079, 8.694, 7.601], [8.723, 3.103, 10.058], [7.489, 1.858, 8.089], [0.756, 8.394, 7.455], [4.831, 9.408, 5.697], [6.234, 3.601, 5.566], [6.133, 2.499, 2.949], [6.264, 7.165, 9.623], [6.396, 4.672, 8.761], [4.074, 1.634, 4.692], [0.41, 4.997, 10.157], [9.03, 10.114, 6.462], [0.352, 2.005, 5.881], [7.068, 7.581, 2.907], [9.168, 4.747, 7.943], [2.78, 7.797, 5.912], [2.318, 6.118, 7.876], [7.863, 6.161, 5.585], [5.097, 6.779, 5.038]], "Sc": [[5.593, 2.755, 8.46], [1.135, 5.528, 3.826], [2.192, 2.262, 4.969], [0.725, 0.41, 7.259], [5.497, 6.421, 2.933], [0.249, 4.057, 6.48], [7.023, 0.401, 6.718], [4.467, 0.317, 0.728]], "Si": [[6.625, 0.951, 3.124], [1.798, 5.388, 0.626], [4.372, 7.873, 5.943], [6.575, 5.643, 10.067], [8.682, 1.726, 9.198], [8.392, 5.358, 4.27], [2.589, 7.788, 2.011], [4.152, 0.71, 6.0], [2.815, 4.581, 8.187], [5.945, 3.73, 4.006], [1.626, 7.15, 6.843], [8.625, 7.863, 2.979], [9.16, 4.605, 9.552], [5.814, 8.279, 8.576], [9.0, 0.061, 1.279], [1.725, 0.668, 2.034]], "Y": [[5.991, 5.405, 6.696], [9.391, 0.774, 4.47], [4.083, 3.57, 1.51], [8.968, 7.915, 6.407]]}}, "structure_relaxed_by_dft": {"cubic_cell_side_angstrom": 10.177, "positions_angstrom": {"O": [[4.594, 4.451, 3.469], [9.131, 8.648, 1.664], [1.319, 0.945, 3.588], [1.886, 4.169, 5.007], [4.87, 7.452, 7.436], [2.048, 4.752, 2.068], [8.228, 0.422, 10.132], [7.082, 0.757, 4.692], [2.493, 9.423, 1.679], [1.686, 3.578, 7.75], [2.966, 4.681, 9.864], [0.318, 0.675, 1.261], [2.882, 1.666, 1.53], [7.062, 4.866, 3.478], [5.647, 0.078, 2.275], [4.994, 9.424, 9.326], [10.169, 1.376, 8.712], [9.253, 6.344, 3.256], [1.979, 7.024, 0.664], [5.616, 5.224, 1.093], [9.112, 8.704, 4.311], [8.159, 5.597, 0.191], [9.46, 4.221, 4.561], [4.121, 7.527, 2.139], [4.237, 4.172, 7.582], [8.209, 0.821, 2.508], [1.693, 7.349, 3.272], [2.644, 0.683, 6.525], [5.196, 1.242, 7.115], [4.979, 2.138, 0.008], [0.542, 6.344, 5.927], [7.055, 8.732, 7.609], [8.725, 3.092, 10.053], [7.51, 1.833, 8.096], [0.783, 8.408, 7.424], [4.834, 9.413, 5.643], [6.217, 3.609, 5.561], [6.183, 2.509, 2.953], [6.275, 7.12, 9.551], [6.417, 4.609, 8.766], [4.097, 1.664, 4.7], [0.409, 4.99, 10.16], [9.05, 10.117, 6.488], [0.368, 1.996, 5.902], [7.044, 7.639, 2.93], [9.179, 4.741, 7.95], [2.784, 7.811, 5.87], [2.358, 6.145, 7.849], [7.869, 6.15, 5.613], [5.091, 6.758, 5.022]], "Sc": [[5.588, 2.73, 8.455], [1.111, 5.53, 3.822], [2.198, 2.255, 4.977], [0.749, 0.434, 7.268], [5.491, 6.436, 2.92], [0.247, 4.064, 6.473], [7.041, 0.401, 6.728], [4.453, 0.302, 0.753]], "Si": [[6.64, 0.956, 3.134], [1.787, 5.421, 0.616], [4.38, 7.881, 5.906], [6.574, 5.608, 10.044], [8.699, 1.71, 9.213], [8.376, 5.357, 4.282], [2.558, 7.788, 2.01], [4.168, 0.71, 5.982], [2.809, 4.601, 8.188], [5.937, 3.734, 3.997], [1.647, 7.163, 6.815], [8.606, 7.866, 3.007], [9.155, 4.596, 9.552], [5.786, 8.277, 8.566], [9.015, 0.038, 1.293], [1.739, 0.663, 2.05]], "Y": [[5.971, 5.401, 6.691], [9.396, 0.767, 4.487], [4.064, 3.596, 1.489], [8.99, 7.895, 6.432]]}}, "run_times": ["a learned potential's quench at 7 K/ps in LAMMPS, 4 melts to a run, 4 runs (401 atoms): 3,347 to 4,188 s each on 4 vCPUs (AMD EPYC).", "a learned potential's quench of 6 small cells in LAMMPS (78 atoms): 193 s on 4 vCPUs (AMD EPYC).", "r²SCAN relaxation, 6 runs (78 atoms): 24 to 116 s each on 16 vCPUs (Intel Xeon).", "r²SCAN single point, 6 runs (78 atoms): 5 to 14 s each on 16 vCPUs (AMD EPYC, Intel Xeon).", "HSE06 single point, 6 runs (78 atoms): 18 to 36 s each on 16 vCPUs (Intel Xeon)."]}